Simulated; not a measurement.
{"material": "F-43m GaP(110) on Pnma Sb₂S₃(100)", "family": "junctions of semiconductors and insulators", "design": {"substrate": "Sb2S3", "film": "GaP", "fit": 1}, "method": "One abrupt interface between two stoichiometric slabs in vacuum, at 0 K, with the film strained to the substrate. Indices are on the axes of each space group's standard setting. Each crystal was relaxed beforehand in r²SCAN+rVV10 in VASP. The learned potential PET-MAD ranked its faces and endings, and with D3 chose the arrangement, and but for magnetic metals and some other magnets set the film's thinning and inner displacements and each slab's far face, which DFT holds as they are. r²SCAN+rVV10 in our DFT code (PAW, 480 eV, dipole correction) relaxed up to 6 Å on each side of the interface, and the same atoms of each slab alone, for up to three pairs of endings. The values are those of the pair with the highest work of separation less the cost of its two cuts, which is the potential's less what the bare slabs gain in DFT. Band edges are those of the unstrained bulk crystals in HSE06, plus any spin–orbit shift from r²SCAN in VASP, lined up by the atoms' potentials in each slab's middle, and followed to the interface along any field there.", "check_against_measurements": {"summary": "The valence offsets were compared with published measurements on 103 pairs, whatever face was measured, and the conduction offsets on 40, many of them derived from measured gaps. They were 0.91 and 0.93 eV off (root mean square). Half of the valence offsets were within 0.38 eV, but 19 missed by over 1 eV, and the worst by 3.9 eV. Sorted afterwards, those with a face that is said to be made neutral by a partly filled plane, or with a warning of a field, did no better than predicting no change, and those with a gap of over 6 eV were about 1.2 eV off. The work and the dipole are unchecked. About a fifth of the library was added after this comparison: most of its magnets, ordered alloys and semimetals, every crystal of over 24 atoms, and those with Pr, Nd or a noble gas.", "properties": {"valence offset": {"bar": "missed, with a mean error in a change of 0.92 eV, against a bar of 0.35 and 1.76 for predicting no change", "least_change_taken_as_resolved": "0.95 eV"}, "conduction offset": {"bar": "missed, with a mean error in a change of 0.70 eV, against a bar of 0.35 and 1.42 for predicting no change", "least_change_taken_as_resolved": "0.95 eV"}}}, "known_limit": "Our DFT code often warns that a k-mesh, which is shifted off Γ, lacks the crystal's symmetry. For 107 bulk crystals with that warning, the HSE06 gaps were within 0.1 eV of VASP's. Its effect on the slabs is untested.", "warnings": ["Nothing tests how far the two crystals would react in time, or whether this interface could be grown. Other faces, endings or oxygen contents can give very different values."], "substrate": {"formula": "Sb2S3", "space_group": "Pnma", "lattice_lengths_A": [11.443, 3.839, 11.22], "face": "(100)", "cells_in_the_ending": 1, "outer_planes_before_relaxing": "S, SbS at 0.8 Å, SbS at 1.9 Å, SbS at 2.8 Å", "on_the_relaxed_bare_face": "each element's outermost atom lies at a depth of 0.0 Å for S and 0.7 Å for Sb", "hse06_gap_eV": 1.78, "r2scan_rvv10_gap_without_spin_orbit_coupling_eV": 1.47, "spin_orbit_coupling_included": true, "bare_ionisation_energy_eV": 5.78, "bare_electron_affinity_eV": 4.0}, "film": {"formula": "GaP", "space_group": "F-43m", "lattice_lengths_A": [5.434, 5.434, 5.434], "face": "(110)", "cells_in_the_ending": 1, "outer_planes_before_relaxing": "GaP, GaP at 1.9 Å", "on_the_relaxed_bare_face": "each element's outermost atom lies at a depth of 0.0 Å for P and 0.6 Å for Ga", "note": "The lattice lengths are the unstrained crystal's, and the bare levels the strained film's.", "hse06_gap_eV": 2.21, "r2scan_rvv10_gap_without_spin_orbit_coupling_eV": 1.79, "spin_orbit_coupling_included": true, "bare_ionisation_energy_eV": 5.8, "bare_electron_affinity_eV": 3.58}, "fit": "2 cells of GaP(110) on 1 of Sb₂S₃(100), with [1-10] along [010], in 43.1 Å² and 80 atoms; the film is strained by +3.2% and −0.1% in the plane and −0.9% along its normal", "values": {"valence_offset_eV": 0.72, "conduction_offset_eV": 1.15, "work_of_separation_J_per_m2": 0.35, "shortest_distance_across_A": 2.47, "interface_dipole_eV": 0.73, "alignment": "staggered (type II), with the lower conduction edge in Sb₂S₃ and the higher valence edge in GaP"}, "standard_errors": {}, "definitions": {"valence_offset_eV": "The film's valence edge less the substrate's.", "conduction_offset_eV": "The film's conduction edge less the substrate's.", "work_of_separation_J_per_m2": "The energy to part the interface into two relaxed slabs, with the film still strained.", "shortest_distance_across_A": "The shortest distance between an atom of the substrate and one of the film.", "interface_dipole_eV": "How far joining raises the film's levels against the substrate's, from where a common vacuum level puts them."}, "search": ["the learned potential PET-MAD, with D3's dispersion, relaxed 32 placings, and has a work of separation of 0.36 J/m² for this one", "Sb₂S₃ ends, before relaxing and in one cell of its face, in S, SbS at 0.8 Å, SbS at 1.9 Å, SbS at 2.8 Å", "GaP ends, before relaxing and in one cell of its face, in GaP, GaP at 1.9 Å"], "other_endings": [], "bonding": "shortest distance across 2.47 Å (Ga–S, the film's atom first); contacts within 1.17 times their covalent radii and 0.7 Å of both atoms' shortest: Ga–S 2.3 per nm² at 2.47 Å", "structure": {"cell_A": [[3.839, 0.0, 0.0], [0.0, 11.22, 0.0], [0.0, 0.0, 56.0]], "symbols": "S Sb S S Sb Sb S S Sb S S Sb S S Sb Sb S S Sb S S Sb S S Sb Sb S S Sb S S Sb S S Sb Sb S S Sb S Ga P Ga P Ga P Ga P Ga P Ga P Ga P Ga P Ga P Ga P Ga P Ga P Ga P Ga P Ga P Ga P Ga P Ga P Ga P Ga P", "substrate_atoms": 40, "positions_from_the_learned_potential_A": [[0.95, 2.08, 7.14], [2.87, 0.43, 7.83], [2.87, 4.95, 7.89], [0.96, 9.77, 8.96], [0.95, 3.83, 9.07], [2.87, 7.6, 9.82], [2.87, 1.31, 10.1], [0.95, 6.25, 10.86], [0.95, 10.8, 11.2], [2.87, 9.02, 11.87], [0.96, 3.47, 12.88], [2.88, 5.22, 13.53], [2.88, 0.68, 13.8], [0.96, 6.98, 14.65], [0.96, 1.95, 14.89], [2.88, 9.27, 15.55], [2.88, 4.24, 15.79], [0.96, 10.54, 16.64], [0.96, 6.0, 16.91], [2.88, 7.75, 17.57], [0.96, 2.14, 18.6], [2.88, 0.39, 19.25], [2.88, 4.93, 19.52], [0.96, 9.85, 20.37], [0.96, 3.66, 20.61], [2.88, 7.56, 21.27], [2.88, 1.37, 21.51], [0.96, 6.29, 22.36], [0.96, 10.83, 22.64], [2.88, 9.08, 23.29], [0.97, 3.59, 24.39], [2.89, 5.45, 25.17], [2.89, 0.79, 25.26], [0.97, 6.98, 26.33], [0.97, 2.25, 26.42], [2.88, 9.85, 26.62], [2.89, 4.12, 27.3], [0.96, 10.53, 28.08], [0.97, 5.94, 28.68], [2.88, 7.52, 29.48], [0.98, 9.06, 48.26], [2.9, 7.91, 48.86], [2.9, 6.64, 46.85], [0.98, 10.86, 46.78], [0.98, 9.43, 44.86], [2.9, 8.03, 44.89], [2.89, 6.64, 42.98], [0.98, 10.85, 42.98], [0.98, 9.45, 41.08], [2.9, 8.05, 41.08], [2.89, 6.64, 39.17], [0.98, 10.85, 39.17], [0.98, 9.45, 37.27], [2.9, 8.05, 37.27], [2.9, 6.64, 35.36], [0.98, 10.84, 35.38], [0.98, 9.44, 33.44], [2.89, 8.06, 33.46], [2.89, 6.49, 31.7], [0.97, 10.73, 31.44], [0.98, 3.45, 48.26], [2.9, 2.3, 48.86], [2.9, 1.03, 46.85], [0.98, 5.25, 46.78], [0.98, 3.82, 44.86], [2.9, 2.42, 44.89], [2.89, 1.03, 42.98], [0.98, 5.24, 42.98], [0.98, 3.84, 41.08], [2.9, 2.44, 41.08], [2.89, 1.03, 39.17], [0.98, 5.24, 39.17], [0.98, 3.84, 37.27], [2.9, 2.44, 37.27], [2.9, 1.01, 35.4], [0.98, 5.24, 35.37], [0.97, 3.82, 33.44], [2.89, 2.44, 33.5], [2.89, 0.65, 32.02], [0.97, 5.17, 31.53]], "relaxed_positions_A": [[0.95, 2.08, 7.14], [2.87, 0.43, 7.83], [2.87, 4.95, 7.89], [0.96, 9.77, 8.96], [0.95, 3.83, 9.07], [2.87, 7.6, 9.82], [2.87, 1.31, 10.1], [0.95, 6.25, 10.86], [0.95, 10.8, 11.2], [2.87, 9.02, 11.87], [0.96, 3.47, 12.88], [2.88, 5.22, 13.53], [2.88, 0.68, 13.8], [0.96, 6.98, 14.65], [0.96, 1.95, 14.89], [2.88, 9.27, 15.55], [2.88, 4.24, 15.79], [0.96, 10.54, 16.64], [0.96, 6.0, 16.91], [2.88, 7.75, 17.57], [0.96, 2.14, 18.6], [2.88, 0.39, 19.25], [2.88, 4.93, 19.52], [0.96, 9.85, 20.37], [0.96, 3.66, 20.61], [2.88, 7.56, 21.27], [2.88, 1.37, 21.51], [0.96, 6.29, 22.36], [0.96, 10.83, 22.64], [2.88, 9.08, 23.29], [0.97, 3.56, 24.37], [2.89, 5.43, 25.15], [2.88, 0.74, 25.24], [0.97, 6.97, 26.29], [0.97, 2.23, 26.4], [2.88, 9.83, 26.65], [2.89, 4.08, 27.28], [0.97, 10.54, 28.11], [0.97, 5.96, 28.68], [2.89, 7.53, 29.48], [0.98, 9.08, 48.27], [2.9, 7.93, 48.87], [2.9, 6.65, 46.86], [0.98, 10.87, 46.79], [0.98, 9.45, 44.88], [2.9, 8.04, 44.91], [2.89, 6.66, 43.0], [0.97, 10.87, 43.0], [0.97, 9.46, 41.09], [2.89, 8.06, 41.09], [2.89, 6.66, 39.19], [0.97, 10.87, 39.19], [0.97, 9.46, 37.29], [2.89, 8.06, 37.29], [2.89, 6.66, 35.37], [0.97, 10.86, 35.38], [0.97, 9.47, 33.44], [2.89, 8.08, 33.47], [2.89, 6.51, 31.73], [0.97, 10.74, 31.44], [0.98, 3.47, 48.27], [2.9, 2.32, 48.87], [2.9, 1.04, 46.86], [0.98, 5.26, 46.79], [0.98, 3.84, 44.88], [2.9, 2.43, 44.91], [2.89, 1.05, 43.0], [0.97, 5.26, 43.0], [0.97, 3.85, 41.09], [2.89, 2.45, 41.09], [2.89, 1.05, 39.19], [0.97, 5.26, 39.19], [0.97, 3.85, 37.29], [2.89, 2.45, 37.29], [2.89, 1.03, 35.41], [0.97, 5.25, 35.37], [0.97, 3.84, 33.45], [2.89, 2.46, 33.5], [2.89, 0.66, 32.04], [0.97, 5.19, 31.53]], "largest_force_eV_per_A": 0.05}, "run_times": ["structure search with the learned potential PET-MAD and D3 (80 atoms): 207 s on 16 vCPUs (AMD EPYC).", "r²SCAN+rVV10 potentials and edges of a bulk crystal in our DFT code, 2 runs (2 to 20 atoms): 3 to 6 s each on 16 vCPUs (AMD EPYC).", "HSE06 band edges of a bulk crystal in our DFT code, 2 runs (2 to 20 atoms): 8 to 18 s each on 16 vCPUs (AMD EPYC, Intel Xeon).", "r²SCAN+rVV10 relaxation of a slab in our DFT code, 3 runs (40 to 80 atoms): 18 to 135 s each on 16 vCPUs (AMD EPYC, Intel Xeon).", "r²SCAN+rVV10 single point of a slab in our DFT code, 3 runs (40 to 80 atoms): 13 to 47 s each on 16 vCPUs (AMD EPYC)."]}